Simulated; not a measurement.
{"material": "I4/mmm HfH₂(101) on I4/mmm Ba₂ZrO₄(001)", "family": "metals on semiconductors and insulators", "design": {"substrate": "Ba2ZrO4", "film": "HfH2", "fit": 1}, "method": "One abrupt interface between two stoichiometric slabs in vacuum, at 0 K, with the film strained to the substrate. Indices are on the axes of each space group's standard setting. Each crystal was relaxed beforehand in r²SCAN+rVV10 in VASP. The learned potential PET-MAD ranked its faces and endings, and with D3 chose the arrangement, and but for magnetic metals and some other magnets set the film's thinning and inner displacements and each slab's far face, which DFT holds as they are. r²SCAN+rVV10 in our DFT code (PAW, 480 eV, dipole correction) relaxed up to 6 Å on each side of the interface, and the same atoms of each slab alone, for up to three pairs of endings. The values are those of the pair with the highest work of separation less the cost of its two cuts, which is the potential's less what the bare slabs gain in DFT. Band edges are those of the unstrained bulk crystals in HSE06, plus any spin–orbit shift from r²SCAN in VASP, lined up by the atoms' potentials in each slab's middle, and followed to the interface along any field there.", "check_against_measurements": {"summary": "The barriers were compared with published measurements on 249 pairs, whatever face was measured and with a pair's two barriers related by its measured gap, and were 0.45 eV off for electrons and 0.53 for holes (root mean square), with the largest misses on wide gaps. Their differences between two substrates under one metal beat predicting none, though for electrons only narrowly without the gaps of over 5 eV, but those between two metals on one substrate didn't: they were 0.44 eV off against 0.38, though 70% of those measured at 0.2 eV or more had the right sign. The works were compared with those of 62 pairs, mostly from liquid drops on ceramics or glass and then raised by 28% (the median by which the solid metals' calculated surface energies exceed their liquids' measured surface tensions), and were 0.76 J/m² too high on average, most of all on nitrides, SiC and diamond, and their differences were worse than predicting none (1.04 against 0.54 J/m²). The dipole is unchecked. Where two metals' barriers were calculated to differ by 0.65 eV or more, the measured difference was typically a third of that, so a ranking of metals is the calculation's, and may not hold in real contacts. The 25 electron barriers that were calculated at 0.6 eV or less, with 1.5 eV or more for holes, were 0.5 eV too low on average. About a fifth of the library was added after this comparison: most of its magnets, ordered alloys and semimetals, every crystal of over 24 atoms, and those with Pr, Nd or a noble gas. Eleven electron barriers with those metals, seven of them Cr's, were then 0.77 eV off, or 0.43 without Cr on BN, which was 2.2 eV too low. Three more were stopped unfinished.", "properties": {"electron barrier": {"bar": "missed, with an error in a change of substrate of 0.63 eV, against a bar of 0.40 and 1.31 for predicting no change", "least_change_taken_as_resolved": "0.65 eV"}, "hole barrier": {"bar": "missed, with an error in a change of substrate of 0.80 eV, against a bar of 0.40 and 1.71 for predicting no change", "least_change_taken_as_resolved": "0.8 eV"}}, "failed": {"a barrier's change between two metals on one substrate": "an error of 0.44 eV, against a bar of 0.40 and 0.38 for predicting no change", "work of separation": "an error in a change of 1.04 J/m², against a bar of 0.45 and 0.54 for predicting no change"}}, "known_limit": "Against measurements of liquid metals on crystals with a gap, this method's works of separation did worse than predicting no change. They are those of ideal, clean faces, and can be many times the measured ones, above all on diamond, SiC and nitrides. Our DFT code often warns that a k-mesh, which is shifted off Γ, lacks the crystal's symmetry. For 107 bulk crystals with that warning, the HSE06 gaps were within 0.1 eV of VASP's. Its effect on the slabs is untested.", "warnings": ["Nothing tests how far the two crystals would react in time, or whether this interface could be grown. Other faces, endings or oxygen contents can give very different values."], "caution": "Some of these results are doubtful; see the notes after them.", "substrate": {"formula": "Ba2ZrO4", "space_group": "I4/mmm", "lattice_lengths_A": [4.182, 4.182, 13.431], "face": "(001)", "cells_in_the_ending": 1, "outer_planes_before_relaxing": "BaO, ZrO₂ at 2.1 Å", "on_the_relaxed_bare_face": "each element's outermost atom lies at a depth of 0.0 Å for O, 0.1 Å for Ba and 2.1 Å for Zr", "hse06_gap_eV": 4.61, "r2scan_rvv10_gap_without_spin_orbit_coupling_eV": 3.61, "spin_orbit_coupling_included": true, "bare_ionisation_energy_eV": 4.75, "bare_electron_affinity_eV": 0.14}, "film": {"formula": "HfH2", "space_group": "I4/mmm", "lattice_lengths_A": [3.45, 3.45, 4.309], "face": "(101)", "cells_in_the_ending": 1, "outer_planes_before_relaxing": "H, Hf at 0.7 Å, H at 1.3 Å, H at 2.7 Å", "on_the_relaxed_bare_face": "each element's outermost atom lies at a depth of 0.0 Å for H and 0.9 Å for Hf", "note": "The lattice lengths are the unstrained crystal's, and the bare levels the strained film's.", "bare_work_function_eV": 3.79}, "fit": "11 cells of HfH₂(101) on 6 of Ba₂ZrO₄(001), with [31-3] along [010], in 104.9 Å² and 258 atoms; the film is strained by +1.6% and −1.5% in the plane and +0.2% along its normal", "values": {"electron_barrier_eV": 0.24, "hole_barrier_eV": 4.37, "work_of_separation_J_per_m2": 0.94, "shortest_distance_across_A": 2.14, "interface_dipole_eV": 3.42}, "standard_errors": {}, "definitions": {"electron_barrier_eV": "The substrate's conduction edge less the Fermi level.", "hole_barrier_eV": "The Fermi level less the substrate's valence edge.", "work_of_separation_J_per_m2": "The energy to part the interface into two relaxed slabs, with the film still strained.", "shortest_distance_across_A": "The shortest distance between an atom of the substrate and one of the film.", "interface_dipole_eV": "How far joining raises the film's levels against the substrate's, from where a common vacuum level puts them."}, "search": ["the learned potential PET-MAD, with D3's dispersion, relaxed 32 placings, and has a work of separation of 0.93 J/m² for this one", "Ba₂ZrO₄ ends, before relaxing and in one cell of its face, in BaO, ZrO₂ at 2.1 Å", "HfH₂ ends, before relaxing and in one cell of its face, in H, Hf at 0.7 Å, H at 1.3 Å, H at 2.7 Å"], "other_endings": [], "bonding": "shortest distance across 2.14 Å (Hf–O, the film's atom first); contacts within 1.17 times their covalent radii and 0.7 Å of both atoms' shortest: Hf–O 3.8 per nm² at 2.14–2.16 Å, H–Ba 5.7 per nm² at 2.52–2.85 Å, Hf–Ba 2.9 per nm² at 3.21–3.26 Å", "structure": {"cell_A": [[8.363, 0.0, 0.0], [0.0, 12.545, 0.0], [0.0, 0.0, 43.2]], "symbols": "O Ba Zr O O Ba O O Ba Zr O O Ba O O Ba Zr O O Ba O O Ba Zr O O Ba O O Ba Zr O O Ba O O Ba Zr O O Ba O O Ba Zr O O Ba O O Ba Zr O O Ba O O Ba Zr O O Ba O O Ba Zr O O Ba O O Ba Zr O O Ba O O Ba Zr O O Ba O O Ba Zr O O Ba O O Ba Zr O O Ba O O Ba Zr O O Ba O O Ba Zr O O Ba O O Ba Zr O O Ba O O Ba Zr O O Ba O H Hf H H Hf H H Hf H H Hf H H Hf H H Hf H H Hf H H Hf H H Hf H H Hf H H Hf H H Hf H H Hf H H Hf H H Hf H H Hf H H Hf H H Hf H H Hf H H Hf H H Hf H H Hf H H Hf H H Hf H H Hf H H Hf H H Hf H H Hf H H Hf H H Hf H H Hf H H Hf H H Hf H H Hf H H Hf H H Hf H H Hf H H Hf H H Hf H H Hf H H Hf H H Hf H H Hf H H Hf H", "substrate_atoms": 126, "positions_from_the_learned_potential_A": [[8.35, 0.0, 6.9], [2.09, 2.09, 7.02], [8.36, 0.0, 8.96], [2.09, 12.54, 8.97], [8.36, 2.09, 8.97], [2.09, 2.09, 10.97], [8.36, 0.01, 11.11], [2.09, 2.09, 13.58], [0.0, 0.0, 13.71], [2.09, 2.09, 15.7], [0.0, 2.09, 15.7], [2.09, 0.0, 15.7], [0.0, 0.0, 17.68], [2.09, 2.09, 17.81], [8.29, 12.53, 20.43], [2.12, 2.1, 20.38], [0.01, 0.03, 22.48], [2.1, 12.54, 22.41], [0.0, 2.1, 22.46], [2.15, 2.16, 24.27], [0.34, 0.24, 24.74], [8.35, 4.19, 6.9], [2.09, 6.28, 7.02], [8.36, 4.18, 8.96], [2.09, 4.18, 8.97], [8.36, 6.27, 8.97], [2.09, 6.27, 10.97], [8.36, 4.19, 11.11], [2.09, 6.27, 13.58], [0.0, 4.18, 13.71], [2.09, 6.27, 15.7], [0.0, 6.27, 15.7], [2.09, 4.18, 15.7], [0.0, 4.18, 17.68], [2.09, 6.27, 17.81], [0.07, 4.11, 20.33], [2.08, 6.28, 20.37], [0.01, 4.18, 22.36], [2.09, 4.2, 22.45], [0.01, 6.24, 22.34], [2.04, 6.27, 24.36], [8.36, 4.1, 24.69], [8.35, 8.37, 6.9], [2.09, 10.46, 7.02], [8.36, 8.37, 8.96], [2.09, 8.36, 8.97], [8.36, 10.46, 8.97], [2.09, 10.45, 10.97], [8.36, 8.37, 11.11], [2.09, 10.45, 13.58], [0.0, 8.36, 13.71], [2.09, 10.45, 15.7], [0.0, 10.45, 15.7], [2.09, 8.36, 15.7], [0.0, 8.36, 17.68], [2.09, 10.45, 17.81], [0.05, 8.41, 20.32], [2.06, 10.44, 20.39], [8.34, 8.35, 22.44], [2.09, 8.35, 22.53], [8.34, 10.47, 22.53], [2.04, 10.44, 24.29], [8.16, 8.13, 24.45], [4.17, 0.0, 6.9], [6.28, 2.09, 7.02], [4.18, 0.0, 8.96], [6.27, 12.54, 8.97], [4.18, 2.09, 8.97], [6.27, 2.09, 10.97], [4.18, 0.01, 11.11], [6.27, 2.09, 13.58], [4.18, 0.0, 13.71], [6.27, 2.09, 15.7], [4.18, 2.09, 15.7], [6.27, 0.0, 15.7], [4.18, 0.0, 17.68], [6.27, 2.09, 17.81], [4.28, 12.52, 20.42], [6.26, 2.08, 20.39], [4.19, 12.52, 22.45], [6.28, 0.01, 22.68], [4.2, 2.06, 22.48], [6.26, 2.23, 24.34], [3.97, 12.25, 24.75], [4.17, 4.19, 6.9], [6.28, 6.28, 7.02], [4.18, 4.18, 8.96], [6.27, 4.18, 8.97], [4.18, 6.27, 8.97], [6.27, 6.27, 10.97], [4.18, 4.19, 11.11], [6.27, 6.27, 13.58], [4.18, 4.18, 13.71], [6.27, 6.27, 15.7], [4.18, 6.27, 15.7], [6.27, 4.18, 15.7], [4.18, 4.18, 17.68], [6.27, 6.27, 17.81], [4.17, 4.11, 20.28], [6.28, 6.27, 20.36], [4.19, 4.2, 22.39], [6.31, 4.16, 22.32], [4.16, 6.3, 22.34], [6.24, 6.27, 24.23], [4.36, 4.28, 24.39], [4.17, 8.37, 6.9], [6.28, 10.46, 7.02], [4.18, 8.37, 8.96], [6.27, 8.36, 8.97], [4.18, 10.46, 8.97], [6.27, 10.45, 10.97], [4.18, 8.37, 11.11], [6.27, 10.45, 13.58], [4.18, 8.36, 13.71], [6.27, 10.45, 15.7], [4.18, 10.45, 15.7], [6.27, 8.36, 15.7], [4.18, 8.36, 17.68], [6.27, 10.45, 17.81], [4.08, 8.42, 20.34], [6.3, 10.46, 20.39], [4.17, 8.36, 22.37], [6.24, 8.37, 22.31], [4.18, 10.44, 22.47], [6.25, 10.37, 24.34], [4.35, 8.39, 24.7], [4.83, 6.85, 36.3], [6.66, 7.23, 35.49], [3.22, 6.49, 34.81], [6.9, 7.29, 33.47], [3.44, 6.54, 32.73], [5.31, 6.93, 32.07], [3.67, 6.58, 30.73], [5.49, 7.01, 30.0], [7.37, 7.36, 29.31], [5.66, 7.05, 27.89], [5.27, 5.06, 27.38], [3.98, 6.43, 26.51], [7.11, 9.13, 36.3], [0.58, 9.51, 35.49], [5.5, 8.77, 34.81], [0.82, 9.57, 33.47], [5.72, 8.82, 32.73], [7.59, 9.22, 32.07], [5.91, 8.87, 30.71], [7.8, 9.22, 30.11], [1.29, 9.65, 29.43], [8.0, 9.23, 28.07], [7.62, 7.41, 27.29], [6.42, 8.96, 26.6], [7.87, 5.71, 36.3], [1.34, 6.09, 35.49], [6.26, 5.35, 34.81], [1.58, 6.15, 33.47], [6.49, 5.4, 32.73], [8.35, 5.79, 32.07], [6.67, 5.46, 30.71], [0.16, 5.8, 30.04], [2.05, 6.2, 29.46], [0.35, 5.78, 27.95], [8.32, 4.0, 26.87], [7.02, 5.57, 26.54], [1.79, 7.99, 36.3], [3.62, 8.37, 35.49], [0.18, 7.63, 34.81], [3.86, 8.43, 33.47], [0.4, 7.68, 32.73], [2.27, 8.08, 32.07], [0.62, 7.69, 30.73], [2.52, 8.13, 30.07], [4.34, 8.53, 29.25], [2.76, 8.13, 27.99], [2.27, 6.22, 27.55], [1.16, 7.75, 26.71], [4.07, 10.27, 36.3], [5.9, 10.65, 35.49], [2.46, 9.91, 34.81], [6.14, 10.71, 33.47], [2.68, 9.96, 32.73], [4.55, 10.36, 32.07], [2.88, 10.03, 30.71], [4.7, 10.39, 29.98], [6.61, 10.76, 29.45], [4.85, 10.41, 27.87], [4.44, 8.47, 26.86], [3.19, 10.05, 26.51], [6.35, 0.01, 36.3], [8.18, 0.39, 35.49], [4.74, 12.2, 34.81], [0.06, 0.44, 33.47], [4.96, 12.24, 32.73], [6.83, 0.09, 32.07], [5.18, 12.25, 30.72], [7.09, 0.12, 30.08], [0.54, 0.53, 29.23], [7.28, 0.11, 28.02], [6.79, 10.76, 27.54], [5.81, 12.34, 26.61], [1.03, 11.41, 36.3], [2.86, 11.79, 35.49], [7.79, 11.05, 34.81], [3.1, 11.85, 33.47], [8.01, 11.1, 32.73], [1.51, 11.5, 32.07], [8.24, 11.13, 30.73], [1.72, 11.58, 29.98], [3.57, 11.95, 29.23], [1.92, 11.65, 27.82], [1.52, 9.66, 27.5], [0.18, 10.92, 26.55], [3.31, 1.15, 36.3], [5.14, 1.53, 35.49], [1.7, 0.79, 34.81], [5.38, 1.58, 33.47], [1.92, 0.84, 32.73], [3.79, 1.23, 32.07], [2.11, 0.89, 30.7], [3.99, 1.22, 30.08], [5.85, 1.64, 29.46], [4.15, 1.2, 28.01], [3.82, 12.04, 26.88], [2.5, 1.05, 26.55], [5.59, 3.43, 36.3], [7.42, 3.81, 35.49], [3.98, 3.07, 34.81], [7.66, 3.86, 33.47], [4.2, 3.12, 32.73], [6.07, 3.51, 32.07], [4.43, 3.13, 30.74], [6.31, 3.57, 30.05], [8.14, 3.95, 29.25], [6.55, 3.59, 27.95], [6.05, 1.65, 27.54], [4.82, 3.11, 26.73], [0.27, 2.29, 36.3], [2.1, 2.67, 35.49], [7.03, 1.93, 34.81], [2.34, 2.72, 33.47], [7.25, 1.98, 32.73], [0.75, 2.37, 32.07], [7.45, 2.02, 30.72], [0.91, 2.41, 29.97], [2.8, 2.78, 29.44], [1.02, 2.42, 27.86], [0.56, 0.43, 26.88], [7.68, 2.04, 26.5], [2.55, 4.57, 36.3], [4.38, 4.95, 35.49], [0.94, 4.21, 34.81], [4.62, 5.0, 33.47], [1.16, 4.26, 32.73], [3.03, 4.65, 32.07], [1.35, 4.28, 30.72], [3.25, 4.67, 30.12], [5.1, 5.1, 29.36], [3.44, 4.65, 28.09], [2.99, 2.78, 27.51], [1.94, 4.36, 26.59]], "relaxed_positions_A": [[8.35, 0.0, 6.9], [2.09, 2.09, 7.02], [8.36, 0.0, 8.96], [2.09, 12.54, 8.97], [8.36, 2.09, 8.97], [2.09, 2.09, 10.97], [8.36, 0.01, 11.11], [2.09, 2.09, 13.58], [0.0, 0.0, 13.71], [2.09, 2.09, 15.7], [0.0, 2.09, 15.7], [2.09, 0.0, 15.7], [0.0, 0.0, 17.68], [2.09, 2.09, 17.81], [8.31, 12.57, 20.39], [2.11, 2.09, 20.43], [0.02, 0.03, 22.47], [2.11, 12.54, 22.37], [0.01, 2.1, 22.43], [2.15, 2.2, 24.29], [0.32, 0.2, 24.72], [8.35, 4.19, 6.9], [2.09, 6.28, 7.02], [8.36, 4.18, 8.96], [2.09, 4.18, 8.97], [8.36, 6.27, 8.97], [2.09, 6.27, 10.97], [8.36, 4.19, 11.11], [2.09, 6.27, 13.58], [0.0, 4.18, 13.71], [2.09, 6.27, 15.7], [0.0, 6.27, 15.7], [2.09, 4.18, 15.7], [0.0, 4.18, 17.68], [2.09, 6.27, 17.81], [0.04, 4.12, 20.3], [2.09, 6.29, 20.41], [0.01, 4.18, 22.36], [2.09, 4.2, 22.37], [0.01, 6.24, 22.32], [2.07, 6.28, 24.4], [8.38, 4.11, 24.67], [8.35, 8.37, 6.9], [2.09, 10.46, 7.02], [8.36, 8.37, 8.96], [2.09, 8.36, 8.97], [8.36, 10.46, 8.97], [2.09, 10.45, 10.97], [8.36, 8.37, 11.11], [2.09, 10.45, 13.58], [0.0, 8.36, 13.71], [2.09, 10.45, 15.7], [0.0, 10.45, 15.7], [2.09, 8.36, 15.7], [0.0, 8.36, 17.68], [2.09, 10.45, 17.81], [0.06, 8.39, 20.25], [2.08, 10.44, 20.43], [8.36, 8.35, 22.4], [2.11, 8.34, 22.46], [8.37, 10.48, 22.45], [2.02, 10.41, 24.31], [8.21, 8.21, 24.39], [4.17, 0.0, 6.9], [6.28, 2.09, 7.02], [4.18, 0.0, 8.96], [6.27, 12.54, 8.97], [4.18, 2.09, 8.97], [6.27, 2.09, 10.97], [4.18, 0.01, 11.11], [6.27, 2.09, 13.58], [4.18, 0.0, 13.71], [6.27, 2.09, 15.7], [4.18, 2.09, 15.7], [6.27, 0.0, 15.7], [4.18, 0.0, 17.68], [6.27, 2.09, 17.81], [4.28, 12.51, 20.38], [6.27, 2.07, 20.44], [4.19, 12.51, 22.47], [6.29, 0.0, 22.63], [4.2, 2.06, 22.43], [6.2, 2.23, 24.38], [3.98, 12.26, 24.69], [4.17, 4.19, 6.9], [6.28, 6.28, 7.02], [4.18, 4.18, 8.96], [6.27, 4.18, 8.97], [4.18, 6.27, 8.97], [6.27, 6.27, 10.97], [4.18, 4.19, 11.11], [6.27, 6.27, 13.58], [4.18, 4.18, 13.71], [6.27, 6.27, 15.7], [4.18, 6.27, 15.7], [6.27, 4.18, 15.7], [4.18, 4.18, 17.68], [6.27, 6.27, 17.81], [4.2, 4.13, 20.24], [6.28, 6.27, 20.4], [4.19, 4.2, 22.37], [6.31, 4.17, 22.33], [4.2, 6.3, 22.31], [6.26, 6.29, 24.27], [4.27, 4.27, 24.36], [4.17, 8.37, 6.9], [6.28, 10.46, 7.02], [4.18, 8.37, 8.96], [6.27, 8.36, 8.97], [4.18, 10.46, 8.97], [6.27, 10.45, 10.97], [4.18, 8.37, 11.11], [6.27, 10.45, 13.58], [4.18, 8.36, 13.71], [6.27, 10.45, 15.7], [4.18, 10.45, 15.7], [6.27, 8.36, 15.7], [4.18, 8.36, 17.68], [6.27, 10.45, 17.81], [4.12, 8.42, 20.3], [6.29, 10.48, 20.44], [4.19, 8.37, 22.37], [6.26, 8.37, 22.27], [4.19, 10.44, 22.42], [6.29, 10.38, 24.37], [4.37, 8.39, 24.68], [4.76, 6.82, 36.33], [6.59, 7.2, 35.52], [3.15, 6.46, 34.84], [6.83, 7.26, 33.5], [3.37, 6.51, 32.77], [5.24, 6.91, 32.1], [3.64, 6.56, 30.77], [5.47, 6.98, 30.03], [7.36, 7.36, 29.37], [5.63, 7.05, 27.96], [5.31, 5.1, 27.45], [3.95, 6.43, 26.54], [7.04, 9.1, 36.33], [0.51, 9.48, 35.52], [5.43, 8.74, 34.84], [0.75, 9.54, 33.5], [5.65, 8.79, 32.77], [7.52, 9.19, 32.1], [5.88, 8.86, 30.73], [7.8, 9.22, 30.14], [1.29, 9.63, 29.46], [7.98, 9.25, 28.09], [7.59, 7.39, 27.4], [6.41, 8.95, 26.62], [7.8, 5.68, 36.33], [1.27, 6.06, 35.52], [6.2, 5.32, 34.84], [1.51, 6.12, 33.5], [6.42, 5.37, 32.77], [8.28, 5.76, 32.1], [6.65, 5.44, 30.74], [0.15, 5.78, 30.08], [2.04, 6.19, 29.51], [0.33, 5.78, 28.03], [8.36, 4.01, 26.82], [7.04, 5.6, 26.58], [1.72, 7.96, 36.33], [3.55, 8.34, 35.52], [0.11, 7.6, 34.84], [3.79, 8.4, 33.5], [0.33, 7.65, 32.77], [2.2, 8.05, 32.1], [0.6, 7.68, 30.76], [2.5, 8.12, 30.1], [4.31, 8.5, 29.32], [2.75, 8.17, 28.03], [2.22, 6.27, 27.6], [1.09, 7.78, 26.77], [4.0, 10.24, 36.33], [5.83, 10.62, 35.52], [2.39, 9.88, 34.84], [6.07, 10.68, 33.5], [2.61, 9.93, 32.77], [4.48, 10.33, 32.1], [2.83, 10.02, 30.75], [4.66, 10.37, 30.0], [6.57, 10.76, 29.49], [4.79, 10.41, 27.94], [4.44, 8.48, 26.83], [3.2, 10.09, 26.51], [6.28, -0.02, 36.33], [8.11, 0.36, 35.52], [4.67, 12.17, 34.84], [-0.01, 0.41, 33.5], [4.89, 12.21, 32.77], [6.76, 0.06, 32.1], [5.16, 12.23, 30.74], [7.08, 0.12, 30.11], [0.52, 0.52, 29.28], [7.26, 0.13, 28.03], [6.7, 10.76, 27.58], [5.82, 12.37, 26.58], [0.96, 11.38, 36.33], [2.79, 11.76, 35.52], [7.72, 11.03, 34.84], [3.03, 11.82, 33.5], [7.94, 11.07, 32.77], [1.44, 11.47, 32.1], [8.21, 11.11, 30.76], [1.7, 11.56, 30.0], [3.54, 11.95, 29.3], [1.9, 11.66, 27.88], [1.53, 9.71, 27.54], [0.13, 10.9, 26.55], [3.24, 1.12, 36.33], [5.07, 1.5, 35.52], [1.63, 0.76, 34.84], [5.31, 1.55, 33.5], [1.85, 0.81, 32.77], [3.72, 1.2, 32.1], [2.09, 0.88, 30.71], [3.98, 1.22, 30.11], [5.85, 1.62, 29.5], [4.16, 1.21, 28.05], [3.84, 12.06, 26.82], [2.49, 1.05, 26.57], [5.52, 3.4, 36.33], [7.35, 3.78, 35.52], [3.91, 3.04, 34.84], [7.59, 3.83, 33.5], [4.13, 3.09, 32.77], [6.0, 3.48, 32.1], [4.41, 3.11, 30.77], [6.3, 3.55, 30.08], [8.12, 3.94, 29.33], [6.58, 3.63, 28.02], [6.07, 1.74, 27.58], [4.82, 3.17, 26.77], [0.2, 2.26, 36.33], [2.03, 2.64, 35.52], [6.96, 1.9, 34.84], [2.27, 2.69, 33.5], [7.18, 1.95, 32.77], [0.68, 2.34, 32.1], [7.43, 2.0, 30.76], [0.88, 2.38, 29.98], [2.78, 2.77, 29.45], [1.02, 2.42, 27.9], [0.56, 0.41, 26.83], [7.71, 2.05, 26.48], [2.48, 4.54, 36.33], [4.31, 4.92, 35.52], [0.87, 4.18, 34.84], [4.55, 4.98, 33.5], [1.09, 4.23, 32.77], [2.96, 4.62, 32.1], [1.34, 4.25, 30.73], [3.25, 4.67, 30.15], [5.1, 5.07, 29.41], [3.43, 4.68, 28.1], [2.98, 2.78, 27.53], [1.98, 4.4, 26.58]], "largest_force_eV_per_A": 0.045}, "notes_on_the_results": {"warnings": ["The slab of Ba₂ZrO₄ carries a field, by which its levels are put 0.28 eV lower at the interface than in its middle. The values are less sure for that."]}, "run_times": ["structure search with the learned potential PET-MAD and D3 (258 atoms): 456 s on 16 vCPUs (AMD EPYC).", "r²SCAN+rVV10 potentials and edges of a bulk crystal in our DFT code (7 atoms): 8 s on 16 vCPUs (AMD EPYC).", "HSE06 band edges of a bulk crystal in our DFT code (7 atoms): 9 s on 16 vCPUs (AMD EPYC).", "r²SCAN+rVV10 relaxation of a slab in our DFT code, 2 runs (258 atoms): 10,081 to 10,241 s each on 16 vCPUs (AMD EPYC).", "r²SCAN+rVV10 single point of a slab in our DFT code (258 atoms): 2,013 s on 60 vCPUs (Intel Xeon).", "r²SCAN+rVV10 relaxation of a slab in our DFT code, 2 runs (126 to 132 atoms): 82 to 266 s each on 16 vCPUs (AMD EPYC).", "r²SCAN+rVV10 single point of a slab in our DFT code, 2 runs (126 to 132 atoms): 148 to 172 s each on 16 vCPUs (AMD EPYC)."]}